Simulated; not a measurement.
{"reaction": "TaCl2F3 + HCl → TaCl3F2 + HF", "what": "Protolysis in the gas: the Cl of HCl takes the place of F on Ta, and that leaves with its H.", "about": "One reaction of two uncharged molecules in the gas. The first is a precursor for atomic layer or chemical vapour deposition, a fragment of one or the product of its earlier exchanges, and the other a co-reactant, etchant, by-product or radical that it may meet. Such reactions run where doses overlap, and are only analogues of those on a surface. The reaction was listed by rule, so the same pair may react faster in another way, and its molecules may never have been made. Each is taken as a monomer, though some, such as BH3 and many of Al's, dimerise. Formulas show which atoms are joined, and no multiple bonds.", "method": {"program": "PySCF 2.15.1, in Gaussian basis sets with density fitting. Elements beyond Kr have scalar-relativistic core potentials, and lighter ones no relativity.", "search": "The learned potential OrbMol-v2 searched each molecule's shapes, conformers and spins. It sought the path from random guesses with the bonds half made, and by drawing the free molecules together, and followed each saddle down on both sides. Isomers of one complex are taken to interconvert freely.", "structures": "The lowest few forms of each molecule and the lowest path's saddles were relaxed in ωB97X-D3(BJ), in def2-TZVP with def2-SVP on C and H. So were that path's intermediates, and the reactants' complex and the deepest one where the potential binds them by over 34 kJ/mol, in one whole spin. That functional also gave the harmonic vibrations (by finite differences), the dipoles, the Mayer bond orders and the Hirshfeld charges, whose free atoms are spherical, spin-restricted Hartree–Fock ones.", "energies": "Single points on those structures in def2-TZVPD, with no counterpoise correction. ωB97M-V is the main method, and each molecule has the spin that is lowest in it. Open shells are unrestricted, and so is a singlet saddle, pair's complex or molecule with a partly filled d shell, where ωB97X-D3(BJ) finds that lower. Those states were tested for stability only in that functional, from which the others start. The d⁰ molecules of Cr, Ru and Os were tested too, unless a doubt says otherwise, but are taken as open shells only where all four functionals prefer that by 8 kJ/mol or more, since exact exchange favours it. Other singlet molecules are restricted and untested. r²SCAN has no exact exchange, and usually puts barriers too low. Spin–orbit coupling is left out, but for the levels of free O, OH and halogen atoms, which are from separate first-order PBE0 runs in our DFT code.", "CCSD(T)": "On restricted Hartree–Fock orbitals with a frozen core, in def2-TZVPP, plus MP2's change on going to def2-QZVPP. It isn't extrapolated to a complete basis. Transition metals' outer s and p shells, and the d shells of Ga to Br and In to I, are correlated in these valence bases with no counterpoise correction, which overbinds their saddles and complexes (by up to 26 kJ/mol, or 39%, in a few tests in MP2).", "thermal_terms": "Ideal gases at 1 bar, of rigid rotors with unscaled harmonic vibrations, each in one conformer. The entropy of modes under about 100 cm⁻¹ is damped by Grimme's formula. All the methods share these terms.", "rates": "Transition-state theory from the free reactants over each saddle, with Eckart's tunnelling. That is in series with their meeting, as hard spheres 5 Å across, and with the products' parting, by detailed balance with such a meeting (or for a single product, with its falling apart at kT/h). They're forward rates, in the limit of high pressure, with any complex in a steady state. An error of 10 kJ/mol changes one eightfold at 300 °C. The shared entropies' error can be tenfold too, and isn't in the spread."}, "known_errors": ["Against measurements on small molecules, ωB97M-V missed three of our five marks. Its reaction enthalpies are off by 7 kJ/mol on average (8%) in 27 cases with no transition metal, which passed, and by 20 (24%) in 14 with one, which missed. Its 16 rates of abstraction are off threefold on average, which passed. Its 12 other rates are off twentyfold, and their changes between like cases by 106%, which missed. The worst are its only two of transition metals: Ti(NMe2)4 with NH3 is ten million times too slow, for no known reason, and Fe(CO)4 with H2, which changes spin, 20,000 times too fast. Its 20 activation energies are off by 7 kJ/mol (42%), which missed. In that order CCSD(T), which lacks that Ti case, is off by 6%, 16%, elevenfold, eightfold and 21%. Four more cases have no calculated rate. Nearly all the rates are of silanes and germanes, and none is of Mo, W, Ru, Rh or Ir, nor of an exchange between centres, a silylation, an addition to an oxo or a transfer of O.", "In 47 random cases with a rate, most of them small, a separate search from other random starts gave one over ten times higher in 1 (2%), by 300,000 times, and over ten times lower in 2.", "DFT refines only the potential's lowest saddle for a stage, unless that fails. "], "molecules": {"TaCl2F3": {"spin": "singlet", "reacting_bonds": ["Ta–F 1.88 Å, order 1.05"], "charges_e": ["Ta +0.83"], "dipole_D": 0.52, "symmetry_number": 2}, "HCl": {"spin": "singlet", "reacting_bonds": ["H–Cl 1.28 Å, order 0.99"], "dipole_D": 1.26, "symmetry_number": 1}, "TaCl3F2": {"spin": "singlet", "reacting_bonds": ["Ta–Cl 2.27 Å, order 1.20"], "charges_e": ["Ta +0.74"], "dipole_D": 0.01, "symmetry_number": 6}, "HF": {"spin": "singlet", "reacting_bonds": ["H–F 0.93 Å, order 0.97"], "dipole_D": 1.9, "symmetry_number": 1}}, "reaction_enthalpy_at_298_K_kJ_mol": {"ωB97M-V": 32.5, "PW6B95-D3(BJ)": 25.9, "PBE0-D3(BJ)": 24.1, "r²SCAN-D4": 32.6, "CCSD(T)": 27.9, "range": "8.5 kJ/mol, 30% of their mean size", "signs": "agree"}, "of_which_zero_point_kJ_mol": 4.1, "reaction_entropy_at_298_K_J_mol_K": -12.5, "ωB97M-V_reaction_free_energy_at_1_bar_kJ_mol": {"100 °C": 37.2, "200 °C": 38.6, "300 °C": 39.9, "400 °C": 41.2}, "paths": [{"whole_spin": "singlet", "tries": 192, "path": "The lowest found. A lower one may exist.", "stages": [{"saddle_between": "the reactants' complex and the products' complex, by descents in DFT", "imaginary_mode_cm-1": "611i", "enthalpy_over_the_free_reactants_at_298_K_kJ_mol": {"ωB97M-V": 20.0, "PW6B95-D3(BJ)": 19.9, "PBE0-D3(BJ)": 13.6, "r²SCAN-D4": 7.9, "CCSD(T)": 19.5, "range": "12.1 kJ/mol, 75% of their mean size", "signs": "agree"}, "of_which_zero_point_kJ_mol": 1.0, "entropy_at_298_K_J_mol_K": -151.3, "parting": ["Ta–F 2.08 Å, order 0.55", "H–Cl 1.51 Å, order 0.55"], "forming": ["Ta–Cl 2.58 Å, order 0.54", "H–F 1.21 Å, order 0.38"], "charge_on_the_first_reactants_atoms_e": -0.05, "structure_Å": "Ta 0.00 0.00 0.00; Cl 1.98 0.80 -0.73; Cl 0.58 -1.69 1.39; F -0.18 1.27 1.35; F -1.23 1.31 -1.05; F -0.27 -1.10 -1.49; Cl -2.52 -0.40 0.41; H -2.15 0.72 -0.54"}], "lowest_complexes_found": [{"what": "the reactants' complex", "enthalpy_over_the_free_reactants_at_298_K_kJ_mol": {"ωB97M-V": -21.6, "PW6B95-D3(BJ)": -20.0, "PBE0-D3(BJ)": -18.5, "r²SCAN-D4": -21.6, "range": "3.1 kJ/mol, 15% of their mean size", "signs": "agree"}, "entropy_at_298_K_J_mol_K": -126.4, "parting": ["Ta–F 1.88 Å, order 0.99", "H–Cl 1.29 Å, order 0.94"], "forming": ["Ta–Cl 2.81 Å, order 0.29", "H–F 2.48 Å, order 0.00"], "charge_on_the_first_reactants_atoms_e": -0.22}]}], "rates": {"°C": [100, 200, 300, 400], "log10_rate_constant_cm3_per_molecule_and_s": {"ωB97M-V": [-17.1, -16.3, -15.8, -15.4], "PW6B95-D3(BJ)": [-17.1, -16.3, -15.8, -15.4], "PBE0-D3(BJ)": [-16.2, -15.6, -15.2, -14.9], "r²SCAN-D4": [-15.5, -15.0, -14.7, -14.5], "CCSD(T)": [-17.1, -16.3, -15.8, -15.4], "range": [1.6, 1.3, 1.1, 0.9]}, "ωB97M-V_log10_chance_per_collision": [-7.7, -7.0, -6.5, -6.1], "ωB97M-V_limited_at_300_°C_by": "a saddle", "ωB97M-V_tunnelling_factor_at_the_highest_saddle": [1.0, 1.0, 1.0, 1.0]}, "run_times": ["search over shapes, conformers and spins, with the learned potential OrbMol-v2, 4 runs (2 to 6 atoms): 10 to 20 s each on 4 vCPUs (AMD EPYC, Intel Xeon).", "ωB97X-D3(BJ) relaxations and vibrations, and single points in four functionals, in PySCF, 2 runs (6 atoms): 246 to 346 s each on 8 vCPUs (AMD EPYC).", "ωB97X-D3(BJ) relaxations and vibrations, and single points in four functionals, in PySCF, 2 runs (2 atoms): 8 to 10 s each on 4 vCPUs (AMD EPYC).", "search for a reaction's path, with the learned potential OrbMol-v2, 2 runs (8 atoms): 166 to 354 s each on 16 vCPUs (AMD EPYC).", "ωB97X-D3(BJ) saddle search and vibrations, and single points in four functionals, in PySCF (8 atoms): 1,518 s on 8 vCPUs (Intel Xeon).", "ωB97X-D3(BJ) relaxation of a complex, its vibrations, and single points in four functionals, in PySCF (8 atoms): 558 s on 8 vCPUs (Intel Xeon).", "CCSD(T) in a triple-zeta basis, and MP2 in that and a quadruple-zeta one, in PySCF (8 atoms): 1,741 s on 16 vCPUs (AMD EPYC).", "CCSD(T) in a triple-zeta basis, and MP2 in that and a quadruple-zeta one, in PySCF, 2 runs (6 atoms): 547 to 624 s each on 8 vCPUs (AMD EPYC).", "CCSD(T) in a triple-zeta basis, and MP2 in that and a quadruple-zeta one, in PySCF, 2 runs (2 atoms): 4 s each on 4 vCPUs (AMD EPYC)."]}